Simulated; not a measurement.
{"material": "P-3m1 CaZn₂P₂(0001) on P-6m2 InSe(0001)", "family": "junctions of semiconductors and insulators", "design": {"substrate": "InSe P-6m2", "film": "CaZn2P2", "fit": 1}, "method": "One abrupt interface between two stoichiometric slabs in vacuum, at 0 K, with the film strained to the substrate. Indices are on the axes of each space group's standard setting. Each crystal was relaxed beforehand in r²SCAN+rVV10 in VASP. The learned potential PET-MAD ranked its faces and endings, and with D3 chose the arrangement, and but for magnetic metals and some other magnets set the film's thinning and inner displacements and each slab's far face, which DFT holds as they are. r²SCAN+rVV10 in our DFT code (PAW, 480 eV, dipole correction) relaxed up to 6 Å on each side of the interface, and the same atoms of each slab alone, for up to three pairs of endings. The values are those of the pair with the highest work of separation less the cost of its two cuts, which is the potential's less what the bare slabs gain in DFT. Band edges are those of the unstrained bulk crystals in HSE06, plus any spin–orbit shift from r²SCAN in VASP, lined up by the atoms' potentials in each slab's middle, and followed to the interface along any field there.", "check_against_measurements": {"summary": "The valence offsets were compared with published measurements on 103 pairs, whatever face was measured, and the conduction offsets on 40, many of them derived from measured gaps. They were 0.91 and 0.93 eV off (root mean square). Half of the valence offsets were within 0.38 eV, but 19 missed by over 1 eV, and the worst by 3.9 eV. Sorted afterwards, those with a face that is said to be made neutral by a partly filled plane, or with a warning of a field, did no better than predicting no change, and those with a gap of over 6 eV were about 1.2 eV off. The work and the dipole are unchecked. About a fifth of the library was added after this comparison: most of its magnets, ordered alloys and semimetals, every crystal of over 24 atoms, and those with Pr, Nd or a noble gas.", "properties": {"valence offset": {"bar": "missed, with a mean error in a change of 0.92 eV, against a bar of 0.35 and 1.76 for predicting no change", "least_change_taken_as_resolved": "0.95 eV"}, "conduction offset": {"bar": "missed, with a mean error in a change of 0.70 eV, against a bar of 0.35 and 1.42 for predicting no change", "least_change_taken_as_resolved": "0.95 eV"}}}, "warnings": ["Nothing tests how far the two crystals would react in time, or whether this interface could be grown. Other faces, endings or oxygen contents can give very different values."], "caution": "Some of these results are doubtful; see the notes after them.", "substrate": {"formula": "InSe", "space_group": "P-6m2", "lattice_lengths_A": [4.026, 4.026, 16.891], "face": "(0001)", "cells_in_the_ending": 1, "outer_planes_before_relaxing": "Se, In at 1.3 Å", "on_the_relaxed_bare_face": "each element's outermost atom lies at a depth of 0.0 Å for Se and 1.3 Å for In", "hse06_gap_eV": 1.1, "r2scan_rvv10_gap_without_spin_orbit_coupling_eV": 0.79, "spin_orbit_coupling_included": true, "bare_ionisation_energy_eV": 5.66, "bare_electron_affinity_eV": 4.56}, "film": {"formula": "CaZn2P2", "space_group": "P-3m1", "lattice_lengths_A": [4.004, 4.004, 6.79], "face": "(0001)", "cells_in_the_ending": 1, "outer_planes_before_relaxing": "Zn, P at 0.7 Å, Ca at 2.5 Å", "on_the_relaxed_bare_face": "each element's outermost atom lies at a depth of 0.0 Å for Zn, 0.3 Å for P and 2.2 Å for Ca", "note": "The lattice lengths are the unstrained crystal's, and the bare levels the strained film's.", "hse06_gap_eV": 1.5, "r2scan_rvv10_gap_without_spin_orbit_coupling_eV": 1.08, "spin_orbit_coupling_included": true, "bare_ionisation_energy_eV": 4.85, "bare_electron_affinity_eV": 3.36}, "fit": "1 cell of CaZn₂P₂(0001) on 1 of InSe(0001), with [1-210] along [11-20], in 14.0 Å² and 36 atoms; the film is strained by +0.6% and +0.6% in the plane and −0.2% along its normal", "values": {"valence_offset_eV": 1.29, "conduction_offset_eV": 1.68, "work_of_separation_J_per_m2": 0.45, "shortest_distance_across_A": 2.75, "interface_dipole_eV": 0.48, "alignment": "a broken gap (type III), with the lower conduction edge in InSe and the higher valence edge in CaZn₂P₂"}, "standard_errors": {"valence_offset_eV": 0.2, "conduction_offset_eV": 0.2, "interface_dipole_eV": 0.2}, "definitions": {"valence_offset_eV": "The film's valence edge less the substrate's.", "conduction_offset_eV": "The film's conduction edge less the substrate's.", "work_of_separation_J_per_m2": "The energy to part the interface into two relaxed slabs, with the film still strained.", "shortest_distance_across_A": "The shortest distance between an atom of the substrate and one of the film.", "interface_dipole_eV": "How far joining raises the film's levels against the substrate's, from where a common vacuum level puts them.", "standard_errors": "Rough allowances for tied endings, a field in a slab, charge in r²SCAN's bands or a semimetal's gap on the k-mesh. They aren't statistical, and leave out the method's own error."}, "search": ["the learned potential PET-MAD, with D3's dispersion, relaxed 32 placings, and has a work of separation of 0.66 J/m² for this one", "InSe ends, before relaxing and in one cell of its face, in Se, In at 1.3 Å", "CaZn₂P₂ ends, before relaxing and in one cell of its face, in Zn, P at 0.7 Å, Ca at 2.5 Å"], "other_endings": [], "bonding": "shortest distance across 2.75 Å (Zn–Se, the film's atom first); contacts within 1.17 times their covalent radii and 0.7 Å of both atoms' shortest: Zn–Se 7.1 per nm² at 2.75 Å", "structure": {"cell_A": [[4.026, 0.0, 0.0], [-2.013, 3.487, 0.0], [0.0, 0.0, 71.68]], "symbols": "Se In In Se Se In In Se Se In In Se Se In In Se Zn P Ca P Zn Zn P Ca P Zn Zn P Ca P Zn Zn P Ca P Zn", "substrate_atoms": 16, "positions_from_the_learned_potential_A": [[0.0, 0.01, 6.72], [0.0, 2.33, 8.0], [0.0, 2.32, 10.79], [0.0, 0.0, 12.05], [2.01, 1.16, 15.17], [0.0, 0.0, 16.44], [0.0, 0.0, 19.23], [2.01, 1.16, 20.5], [0.0, 0.0, 23.62], [0.0, 2.32, 24.89], [0.0, 2.32, 27.68], [0.0, 0.0, 28.94], [2.01, 1.16, 32.07], [4.02, 0.0, 33.32], [-2.0, 3.47, 36.12], [2.03, 1.14, 37.41], [0.0, 2.31, 64.96], [2.02, 1.15, 64.61], [2.02, 3.47, 62.7], [0.01, 2.31, 60.94], [2.02, 1.15, 60.24], [0.01, 2.31, 58.44], [2.02, 1.15, 57.74], [2.02, 3.47, 55.95], [0.01, 2.31, 54.17], [2.02, 1.15, 53.47], [0.01, 2.31, 51.66], [2.02, 1.15, 50.96], [2.02, 3.47, 49.18], [0.01, 2.31, 47.39], [2.02, 1.15, 46.69], [0.01, 2.31, 44.88], [2.02, 1.15, 44.21], [2.02, 3.47, 42.39], [0.0, 2.31, 40.63], [2.01, 1.15, 40.08]], "relaxed_positions_A": [[0.0, 0.01, 6.72], [0.0, 2.33, 8.0], [0.0, 2.32, 10.79], [0.0, 0.0, 12.05], [2.01, 1.16, 15.17], [0.0, 0.0, 16.44], [0.0, 0.0, 19.23], [2.01, 1.16, 20.5], [0.0, 0.0, 23.62], [0.0, 2.32, 24.89], [0.0, 2.32, 27.68], [0.0, 0.0, 28.94], [2.01, 1.16, 32.07], [4.03, 0.0, 33.33], [-2.01, 3.48, 36.12], [2.02, 1.16, 37.38], [0.0, 2.31, 64.99], [2.01, 1.15, 64.64], [2.02, 3.47, 62.73], [0.0, 2.31, 60.97], [2.02, 1.15, 60.27], [0.0, 2.31, 58.47], [2.02, 1.15, 57.77], [2.02, 3.48, 55.98], [0.0, 2.31, 54.2], [2.02, 1.15, 53.5], [0.0, 2.31, 51.69], [2.02, 1.15, 50.99], [2.02, 3.48, 49.21], [0.0, 2.31, 47.42], [2.02, 1.15, 46.72], [0.0, 2.31, 44.91], [2.02, 1.15, 44.22], [2.02, 3.48, 42.44], [0.0, 2.31, 40.59], [2.02, 1.15, 40.13]], "largest_force_eV_per_A": 0.015}, "notes_on_the_results": {"warnings": ["In r²SCAN's narrower gaps the two crystals' bands overlap, so charge that passes between them may make the offsets too small."]}, "run_times": ["structure search with the learned potential PET-MAD and D3 (36 atoms): 77 s on 16 vCPUs (Intel Xeon).", "r²SCAN+rVV10 potentials and edges of a bulk crystal in our DFT code, 2 runs (5 to 8 atoms): 6 to 7 s each on 16 vCPUs (AMD EPYC).", "HSE06 band edges of a bulk crystal in our DFT code, 2 runs (5 to 8 atoms): 8 to 10 s each on 16 vCPUs (AMD EPYC).", "r²SCAN+rVV10 relaxation of a slab in our DFT code, 3 runs (16 to 36 atoms): 21 to 168 s each on 16 vCPUs (AMD EPYC, Intel Xeon).", "r²SCAN+rVV10 single point of a slab in our DFT code, 3 runs (16 to 36 atoms): 16 to 72 s each on 16 vCPUs (AMD EPYC, Intel Xeon)."]}